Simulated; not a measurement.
{"formula": "V7S12", "space_group": "C2/m", "property": "magnetic ground state among collinear orders", "method": {"name": "r²SCAN+rVV10", "program": "dft", "known_error": "On metals of V to Ni other than oxides and halides in our tests, it told rightly whether a magnet has a net moment or is an antiferromagnet in 82 of 96, made strong magnets' net moments 14% too large on average, and gave moments to 13 of 22 that have no magnetic order. Its competing phases and elements may have used one too. Put on one zero, their energies agreed within 0.13 meV per atom in nine of ten, but about one magnetic run in fifty ended in another state."}, "notes": ["The moments are spins alone, and a site's is that within a sphere whose radius is about 0.4 of its atom's shortest bond.", "A label such as V1 counts that element's sites, in the structure's order.", "Without a U, r²SCAN+rVV10 can turn an insulating sulfide or selenide with moments into a metal, as r²SCAN did GaV₄S₈ in our tests, though most such metals had no gap in HSE06 either.", "r²SCAN+rVV10 can give a metal moments that are too large, or that the real one lacks, and can choose the wrong order.", "r²SCAN's large moments on V made several metals' volumes over 5% too large in our tests."], "caution": "Some of these results are doubtful; see the notes after them.", "values": {"magnetic_order": "antiferromagnetic", "kind_of_order_is_decided_in_this_method": true, "net_moment_μB_per_formula_unit": 0.0, "site_moments_μB": {"V1": [1.68, -1.68], "V3": [0.71, -0.71], "S1": [0.04, -0.04], "S2": [0.06, -0.06]}, "list_of_orders": [{"order": "the ground state's order (spins opposed in 2/3 of the V3–V3 pairs at 3.19 Å, 1/3 of the V1–V3 pairs at 4.37 Å and all of the V3–V3 pairs at 6.98 Å)", "energy_meV_per_magnetic_atom": -11.9}, {"order": "spins opposed in 2/3 of the V3–V3 pairs at 3.19 Å, 1/3 of the V1–V3 pairs at 4.37 Å and none of the V3–V3 pairs at 6.98 Å", "energy_meV_per_magnetic_atom": -11.2}, {"order": "spins opposed in 2/3 of the V3–V3 pairs at 3.19 Å, 2/3 of the V1–V3 pairs at 4.37 Å and none of the V3–V3 pairs at 6.98 Å", "energy_meV_per_magnetic_atom": -8.0}, {"order": "parallel spins", "energy_meV_per_magnetic_atom": 0}]}, "structure": {"cell": {"a": 5.541, "b": 9.579, "c": 12.07, "beta": 98.89}, "sites": [["V", "2a", 0, 0, 0], ["V", "4i", 0.0817, 0, 0.2514], ["V", "8j", 0.0864, 0.3325, 0.2507], ["S", "4i", 0.2086, 0, 0.6271], ["S", "4i", 0.2899, 0, 0.8728], ["S", "8j", 0.2087, 0.166, 0.128], ["S", "8j", 0.209, 0.3348, 0.6277]], "relaxed_in": "r²SCAN+rVV10", "starting_structure": "a guess, made by putting other elements into another crystal's structure, and relaxing or resizing it with learned potentials"}, "ground_state": {"method": "r²SCAN+rVV10", "program": "dft", "energy_above_hull_meV_per_atom": 33}, "notes_on_the_results": {"notes": ["By their coarse meshes of k-points, the list's energies can be several meV off.", "Spins are opposed in all of the V3–V3 pairs at 3.19 Å and in none at 3.21 Å.", "This is the lowest state found from 36 collinear starts. The list's distances and energies, per magnetic atom, are from rougher runs with fewer k-points, on the structure relaxed from parallel spins. With the two compared states relaxed and with the full k-points, this state lies 15.9 meV per magnetic atom below parallel spins. The list leaves out further states, from −7.7 up. The atoms that count as magnetic here are 5/7 of the V."]}}